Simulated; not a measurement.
{"formula": "Sb3O2S3", "space_group": "I4/mmm", "property": "Bader charges", "method": {"name": "r²SCAN+rVV10, with Bader's analysis of the density", "program": "our DFT code", "known_error": "In our tests on over 100 crystals, our DFT code's and VASP's mean charges of an element differed by 0.01 e in the median, and by about 0.3 e at most, in perchlorates, where our DFT code's match a calculation with all the electrons."}, "notes": ["Sites are numbered by element in the order of the structure's list, and are given only where an element's atoms differ by 0.05 e or more.", "A Bader charge is not an oxidation state: in a salt it's usually smaller, and in an alloy it also counts how the atoms share the space.", "Our own script averages the atoms' charges, and gives any maximum of the density on a bond between two like atoms of a non-metal or metalloid to those atoms.", "Electrons between the atoms, as in an electride, count as an atom's unless the density has a maximum there.", "The values leave out spin–orbit coupling."], "caution": "The crystal's structure or ground state is in some doubt; see the notes after the results.", "values": {"mean_charges_e": {"Sb": 1.62, "O": -1.27, "S": -0.78}, "charges_of_unlike_sites_e": {"Sb1": 1.79, "Sb2": 1.25, "Sb3": 1.83, "S1": -0.92, "S2": -0.89, "S3": -0.52}, "mean_basin_volumes_Å3": {"Sb": 18.3, "O": 11.6, "S": 24.4}}, "structure": {"cell": {"a": 3.828, "c": 41.307}, "sites": [["Sb", "4e", 0, 0, 0.0562], ["Sb", "4e", 0, 0, 0.2055], ["Sb", "4e", 0, 0, 0.3846], ["O", "8g", 0, 0.5, 0.0858], ["S", "4e", 0, 0, 0.1472], ["S", "4e", 0, 0, 0.2881], ["S", "4e", 0, 0, 0.4752]], "relaxed_in": "r²SCAN+rVV10", "starting_structure": "a guess, made by putting other elements into another crystal's structure, and relaxing or resizing it with learned potentials"}, "ground_state": {"method": "r²SCAN+rVV10", "program": "our DFT code", "energy_above_hull_meV_per_atom": 110, "magnetic_order": "none"}, "notes_on_the_results": {"notes": ["The remaining notes are on the crystal's structure and ground state.", "The ground state's bands, in r²SCAN+rVV10, touch or overlap only slightly, and that functional can close a real gap."]}, "run_times": {"this_property": ["Our DFT code, r²SCAN+rVV10 single point with Bader charges (16 atoms, 324 k-points): 15 s on 16 vCPUs (AMD EPYC)."]}}